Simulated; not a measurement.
{"series": "Pd clusters on bare NiAl(110)", "what_changes": "the number of atoms", "about": "These values are gathered from the members' own records, and the series may have further members that aren't given here. A pair of members is compared in the methods that have both. The methods disagree on it if two put it in opposite orders, each by more than any stated margin, and it's otherwise too close to tell if one is within that margin. Signs are counted likewise. A percentage is null where the mean size is within the margin. Agreement between methods doesn't show that they're right.", "quantities": [{"quantity": "binding of the last atom, against a lone adatom, in eV", "methods_and_checks": ["Slab DFT in our DFT code, on the lowest flat and heaped clusters that a search with learned potentials and DFT found. Each semilocal method relaxed those, and any hybrid's or VASP's values are single points. A positive binding is a gain. One that breaks or much stretches a bond of the slab counts as reacted, and is used only where no other was found, or where most clusters react. A cluster is heaped if an atom sits on top of others, or stands over 1.2 Å above one and clearly further from the slab, so an upright one counts. Any other is called flat, and can be tilted, puckered or even three-dimensional. Either may be a saddle. This method missed our own marks against measurements. In r²SCAN+rVV10, dimers' binding on metals had a median error of 47% (0.09 eV; always guessing the measured median gives 34%), too strong in 6 of 14, with the right sign in 10 of 11 changes over 0.1 eV. Lone atoms' binding, nearly all on metals, had a median error of 26% (0.53 eV; always guessing the measured median gives 15%), too strong in 21 of 26, with the right sign in 48 of 62 changes over 0.1 eV. Whether the flat cluster of six is the lower gave the observed wetting in 50 of 59 pairs, and wrongly said 'wets' in 9 and 'does not wet' in 0, while guessing that metals alone are wetted gets 50. No nitride, silica or passivated face was among these. The search can miss a form's lowest cluster, and the slab, its mesh or a sheet's cell can be too small. A search of twice the effort from another seed, on 25 random pairs whose surface mostly stays intact, ended over 0.1 eV lower for 8 of 129 structures and as much higher for 1 (by at most 1.2 eV, or 11% of that one's binding against free atoms). It found 6 forms that the first hadn't, and missed 3. With a denser mesh (and a metal one layer thicker) or a wider sheet, the binding per atom of 12 clusters of four against free atoms moved by at most 0.09 eV (2%). Heaped less flat moved by at most 0.11 eV (10% of its mean size), but for one case whose new search missed the lowest heap, by 2.0 eV."], "members": [{"member": "2 atoms", "note": "Its own record lists doubts.", "r²SCAN+rVV10": 0.1, "RPBE": 0.1}, {"member": "3 atoms", "note": "Its own record lists doubts.", "r²SCAN+rVV10": 0.17, "RPBE": 0.08}, {"member": "4 atoms", "note": "Its own record lists doubts.", "r²SCAN+rVV10": 0.31, "RPBE": 0.18}, {"member": "5 atoms", "note": "Its own record lists doubts.", "r²SCAN+rVV10": 0.33, "RPBE": 0.15}, {"member": "6 atoms", "note": "Its own record lists doubts.", "r²SCAN+rVV10": 0.29, "RPBE": 0.08}], "agreement": {"margin": 0.05, "RPBE against r²SCAN+rVV10": {"on_each_member's_sign": {"agree": 5, "disagree": 0}, "on_each_pair's_order": {"agree": 3, "disagree": 0, "too_close_to_tell": 7}, "mean_difference": -0.122, "mean_absolute_difference_as_percent_of_the_mean_size": 50.8, "mean_absolute_difference_in_changes_between_members_as_percent_of_their_mean_size": 85.0}}}, {"quantity": "energy per atom over the bulk metal, in eV", "methods_and_checks": ["Slab DFT in our DFT code, on the lowest flat and heaped clusters that a search with learned potentials and DFT found. Each semilocal method relaxed those, and any hybrid's or VASP's values are single points. A positive binding is a gain. One that breaks or much stretches a bond of the slab counts as reacted, and is used only where no other was found, or where most clusters react. A cluster is heaped if an atom sits on top of others, or stands over 1.2 Å above one and clearly further from the slab, so an upright one counts. Any other is called flat, and can be tilted, puckered or even three-dimensional. Either may be a saddle. This method missed our own marks against measurements. In r²SCAN+rVV10, dimers' binding on metals had a median error of 47% (0.09 eV; always guessing the measured median gives 34%), too strong in 6 of 14, with the right sign in 10 of 11 changes over 0.1 eV. Lone atoms' binding, nearly all on metals, had a median error of 26% (0.53 eV; always guessing the measured median gives 15%), too strong in 21 of 26, with the right sign in 48 of 62 changes over 0.1 eV. Whether the flat cluster of six is the lower gave the observed wetting in 50 of 59 pairs, and wrongly said 'wets' in 9 and 'does not wet' in 0, while guessing that metals alone are wetted gets 50. No nitride, silica or passivated face was among these. The search can miss a form's lowest cluster, and the slab, its mesh or a sheet's cell can be too small. A search of twice the effort from another seed, on 25 random pairs whose surface mostly stays intact, ended over 0.1 eV lower for 8 of 129 structures and as much higher for 1 (by at most 1.2 eV, or 11% of that one's binding against free atoms). It found 6 forms that the first hadn't, and missed 3. With a denser mesh (and a metal one layer thicker) or a wider sheet, the binding per atom of 12 clusters of four against free atoms moved by at most 0.09 eV (2%). Heaped less flat moved by at most 0.11 eV (10% of its mean size), but for one case whose new search missed the lowest heap, by 2.0 eV."], "members": [{"member": "2 atoms", "note": "Its own record lists doubts.", "r²SCAN+rVV10": 0.17, "RPBE": -0.14}, {"member": "3 atoms", "note": "Its own record lists doubts.", "r²SCAN+rVV10": 0.13, "RPBE": -0.15}, {"member": "4 atoms", "note": "Its own record lists doubts.", "r²SCAN+rVV10": 0.08, "RPBE": -0.18}, {"member": "5 atoms", "note": "Its own record lists doubts.", "r²SCAN+rVV10": 0.04, "RPBE": -0.2}, {"member": "6 atoms", "note": "Its own record lists doubts.", "r²SCAN+rVV10": 0.02, "RPBE": -0.19}], "agreement": {"margin": 0.04, "RPBE against r²SCAN+rVV10": {"on_each_member's_sign": {"agree": 0, "disagree": 3, "too_close_to_tell": 2}, "on_each_pair's_order": {"agree": 3, "disagree": 0, "too_close_to_tell": 7}, "mean_difference": -0.26, "mean_absolute_difference_as_percent_of_the_mean_size": 295.5, "mean_absolute_difference_in_changes_between_members_as_percent_of_their_mean_size": 61.5}}}, {"quantity": "heaped less flat, for the whole cluster (positive if flat is lower), in eV", "methods_and_checks": ["Slab DFT in our DFT code, on the lowest flat and heaped clusters that a search with learned potentials and DFT found. Each semilocal method relaxed those, and any hybrid's or VASP's values are single points. A positive binding is a gain. One that breaks or much stretches a bond of the slab counts as reacted, and is used only where no other was found, or where most clusters react. A cluster is heaped if an atom sits on top of others, or stands over 1.2 Å above one and clearly further from the slab, so an upright one counts. Any other is called flat, and can be tilted, puckered or even three-dimensional. Either may be a saddle. This method missed our own marks against measurements. In r²SCAN+rVV10, dimers' binding on metals had a median error of 47% (0.09 eV; always guessing the measured median gives 34%), too strong in 6 of 14, with the right sign in 10 of 11 changes over 0.1 eV. Lone atoms' binding, nearly all on metals, had a median error of 26% (0.53 eV; always guessing the measured median gives 15%), too strong in 21 of 26, with the right sign in 48 of 62 changes over 0.1 eV. Whether the flat cluster of six is the lower gave the observed wetting in 50 of 59 pairs, and wrongly said 'wets' in 9 and 'does not wet' in 0, while guessing that metals alone are wetted gets 50. No nitride, silica or passivated face was among these. The search can miss a form's lowest cluster, and the slab, its mesh or a sheet's cell can be too small. A search of twice the effort from another seed, on 25 random pairs whose surface mostly stays intact, ended over 0.1 eV lower for 8 of 129 structures and as much higher for 1 (by at most 1.2 eV, or 11% of that one's binding against free atoms). It found 6 forms that the first hadn't, and missed 3. With a denser mesh (and a metal one layer thicker) or a wider sheet, the binding per atom of 12 clusters of four against free atoms moved by at most 0.09 eV (2%). Heaped less flat moved by at most 0.11 eV (10% of its mean size), but for one case whose new search missed the lowest heap, by 2.0 eV."], "members": [{"member": "4 atoms", "note": "Its own record lists doubts.", "r²SCAN+rVV10": 1.72, "RPBE": 1.46}, {"member": "5 atoms", "note": "Its own record lists doubts.", "r²SCAN+rVV10": 1.25, "RPBE": 1.02}, {"member": "6 atoms", "note": "Its own record lists doubts.", "r²SCAN+rVV10": 0.74, "RPBE": 0.68}], "agreement": {"margin": 0.05, "RPBE against r²SCAN+rVV10": {"on_each_member's_sign": {"agree": 3, "disagree": 0}, "on_each_pair's_order": {"agree": 3, "disagree": 0}, "mean_difference": -0.183, "mean_absolute_difference_as_percent_of_the_mean_size": 14.8, "mean_absolute_difference_in_changes_between_members_as_percent_of_their_mean_size": 20.4}}}]}